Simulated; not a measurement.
{"formula": "Rb2AsCl3F2", "space_group": "P-1", "property": "orbital make-up of the electronic states", "method": {"name": "r²SCAN+rVV10, with Löwdin's projections of the states", "program": "our DFT code", "known_error": "In our tests on 61 crystals, our DFT code and VASP agreed within 0.05 eV on a centre and 1 point on a share nine times in ten, but another choice of orbitals often changes a share by 10 to 60% of itself, and typically moves a centre by 0.1 eV, or by 0.3 for an early metal's d and 0.7 for a metal's p."}, "notes": ["Our DFT code projects the states on free atoms' orbitals, made orthogonal by Löwdin's method, and our own script averages over energy, so counts and shares are approximate.", "A shell's centre is the mean energy of the middle 80% of its filled states, over all its element's atoms, and its marks are the means around their 10% and 90% points. Its count includes its share of the bonds, so a formally empty shell has one too.", "What a shell has below the lowest energy that is counted, as in the 2s bands of N, O and F, is left out, so its count can be short.", "Energies are from the valence-band top, and states are counted down to −12 eV, or −17 for Rb 4p and As 4s. A shell may have gaps between its marks, so its centre is a mean and needn't be a level. Weight in a distant band can pull a mark far out, and the centre too.", "The shares of the highest filled and the lowest empty state are means over any states that are degenerate with them. Those within 0.3 eV can differ, since a flatter band nearby can outweigh that state.", "The rest of the states lies in shells that aren't named, such as most elements' outer s, or in no orbital, as between the atoms. Most metals' empty p shells aren't projected on, so their neighbours' counts and shares take in part of that weight.", "These states are calculated without spin–orbit coupling, which would split Rb 4p.", "The remaining notes are on the crystal's structure and ground state.", "The gap of a halide in r²SCAN+rVV10 is typically 25 to 35% too narrow, by our tests."], "values": {"filled_shells": {"Rb 4p": {"electrons_per_atom": 6.0, "centre_eV": -9.21, "lower_mark_eV": -9.4, "upper_mark_eV": -9.1}, "As 4s": {"electrons_per_atom": 1.7, "centre_eV": -8.19, "lower_mark_eV": -12.3, "upper_mark_eV": -0.5}, "As 4p": {"electrons_per_atom": 1.5, "centre_eV": -4.77, "lower_mark_eV": -6.6, "upper_mark_eV": -2.5}, "Cl 3p": {"electrons_per_atom": 5.6, "centre_eV": -1.75, "lower_mark_eV": -3.4, "upper_mark_eV": -0.9}, "F 2p": {"electrons_per_atom": 5.6, "centre_eV": -4.97, "lower_mark_eV": -7.4, "upper_mark_eV": -3.7}}, "shares_within_0.3_eV_of_the_valence_band_top_percent": {"Cl 3p": 76, "As 4s": 19, "F 2p": 2, "As 4p": 1, "the rest": 2}, "shares_within_0.3_eV_of_the_conduction_band_bottom_percent": {"As 4p": 57, "Cl 3p": 27, "the rest": 15}, "shares_of_the_highest_filled_state_percent": {"Cl 3p": 79, "As 4s": 19, "the rest": 2}, "shares_of_the_lowest_empty_state_percent": {"As 4p": 58, "Cl 3p": 26, "the rest": 16}}, "structure": {"cell": {"a": 7.277, "b": 7.281, "c": 12.766, "alpha": 84.56, "beta": 79.05, "gamma": 60.13}, "sites": [["Rb", "2i", 0.1048, 0.003, 0.6788], ["Rb", "2i", 0.3029, 0.3337, 0.0906], ["Rb", "2i", 0.4359, 0.3347, 0.6863], ["As", "1a", 0, 0, 0], ["As", "2i", 0.2006, 0.3357, 0.3902], ["Cl", "1f", 0.5, 0, 0.5], ["Cl", "2i", 0.1607, 0.6782, 0.885], ["Cl", "2i", 0.1863, 0.6777, 0.4995], ["Cl", "2i", 0.2389, 0.1223, 0.8854], ["Cl", "2i", 0.2843, 0.8, 0.1147], ["F", "2i", 0.0255, 0.5375, 0.307], ["F", "2i", 0.2287, 0.1362, 0.306], ["F", "2i", 0.4271, 0.3363, 0.3057]], "relaxed_in": "r²SCAN+rVV10", "starting_structure": "a guess, made by putting other elements into another crystal's structure, and relaxing or resizing it with learned potentials"}, "ground_state": {"method": "r²SCAN+rVV10", "program": "our DFT code", "energy_above_hull_meV_per_atom": 0, "magnetic_order": "none"}, "notes_on_the_results": {"notes": ["The highest energy at which Rb 4p holds most of the states is −8.98 eV, and the next band begins 2.35 eV above that."]}, "run_times": {"this_property": ["Our DFT code, r²SCAN+rVV10 single point with density of states (24 atoms, 48 k-points, 405-point k-mesh for the density of states): 4.3 min on 16 vCPUs (Intel Xeon)."]}}